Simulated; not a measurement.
{"formula": "SrCaZnAs2", "space_group": "Cmc2_1", "property": "lattice thermal conductivity", "of": {"temperature_K": 300}, "method": {"name": "the phonons' Boltzmann equation with three-phonon, four-phonon and isotope scattering, and wave-like tunnelling between branches, on forces from r²SCAN+rVV10", "program": "The DFT code, phono3py 4.13 and FourPhonon 1.3, with our own scripts for the force constants", "known_error": "In our test of r²SCAN near 300 K on 44 crystals that are bonded in three dimensions, it lay typically 13% above single crystals' measured values and 50% above polycrystals', and one in ten was off by a factor of 2."}, "notes": ["The crystal is taken as perfectly ordered, and any mixing of its elements on one kind of site, as in a solid solution, would usually lower the conductivity, and greatly if their masses differ widely.", "The conductivity is a mean over directions, for the perfect lattice as it is at 0 K, whether or not that survives to this temperature.", "The force constants were fitted to the forces in 142 randomly displaced supercells, with Born charges found by perturbation theory with r²SCAN.", "The strongest bonds set the cubic forces' share, which says little of a loosely held atom.", "The carriers' medians are weighted by the heat that each mode carries, and that of the free path needn't be the product of the other two. These medians follow whichever modes still carry the heat, so more scattering can raise them.", "Branches are counted from the lowest at each wavevector.", "The phonons' mesh has 810 wavevectors, and a listed mode's share of the heat is that of all its equivalent wavevectors together. The modes nearest Γ also stand for the longer waves that the mesh misses, so their shares, and those of the lowest frequencies, depend on the mesh.", "Tunnelling between branches is in the conductivity, and is left out of the shares of the heat and of the medians.", "An element's sites are numbered in the order in which the structure lists them.", "Wavevectors q are in the reciprocal axes of the conventional cell. After ≡ comes the shortest equivalent one."], "caution": "The crystal's structure or ground state is in some doubt; see the notes after the results.", "structure": {"cell": {"a": 4.261, "b": 16.57, "c": 6.993}, "sites": [["Sr", "4a", 0, 0.2024, 0], ["Ca", "4a", 0, 0.025, 0.3083], ["Zn", "4a", 0, 0.408, 0.1511], ["As", "4a", 0, 0.1641, 0.5573], ["As", "4a", 0, 0.44, 0.5195]], "relaxed_in": "r²SCAN+rVV10", "starting_structure": "a guess, made by putting other elements into another crystal's structure, and relaxing or resizing it with learned potentials"}, "values": {"conductivity_W_per_m_K": 2.6, "conductivity_by_axis_W_per_m_K": {"a": 3.5, "b": 1.9, "c": 2.4}, "isotopically_pure_conductivity_W_per_m_K": 2.7, "conductivity_in_100_nm_grains_W_per_m_K": 1.9, "conductivity_by_axis_within_one_100_nm_grain_W_per_m_K": {"a": 2.6, "b": 1.4, "c": 1.8}, "frequency_below_which_heat_is_carried_in_100_nm_grains_cm-1": {"50%": 61, "90%": 148}, "percent_of_heat_by_the_lowest_three_branches_in_100_nm_grains": 62, "lattice_thermal_diffusivity_mm2_per_s": 1.6, "isochoric_heat_capacity_MJ_per_m3_K": 1.6, "heat_carriers": {"median_free_path_nm": 22, "median_speed_km_per_s": 2.2, "median_lifetime_ps": 8.5, "percent_of_heat_capacity_that_carries_half_the_heat": 1.2}, "frequency_below_which_heat_is_carried_cm-1": {"50%": 49, "90%": 136}, "percent_of_heat_by_frequency_cm-1": {"0 to 20": 12, "20 to 40": 27, "40 to 60": 22, "60 to 80": 15, "80 to 100": 7, "100 to 120": 4, "120 to 140": 4, "140 to 160": 3, "160 to 180": 2, "over 180": 4}, "percent_of_heat_by_branch": {"1": 21, "2": 23, "3": 27, "4": 4, "5": 3, "6": 3, "7 to 30": 20}, "modes_that_carry_the_most_heat": [{"branch": 3, "at": "q = (1/15, 0, 0)", "equivalent_wavevectors": 2, "frequency_cm-1": 27, "speed_km_per_s": 5.0, "lifetime_ps": 57, "percent_of_heat": 3.9}, {"branch": 3, "at": "q = (0, 0, 1/9)", "equivalent_wavevectors": 2, "frequency_cm-1": 20, "speed_km_per_s": 3.5, "lifetime_ps": 82, "percent_of_heat": 2.8}, {"branch": 3, "at": "q = (1/15, 0, 1/9)", "equivalent_wavevectors": 4, "frequency_cm-1": 35, "speed_km_per_s": 4.6, "lifetime_ps": 24, "percent_of_heat": 2.5}, {"branch": 3, "at": "q = (1/15, 1/3, 1/9)", "equivalent_wavevectors": 8, "frequency_cm-1": 47, "speed_km_per_s": 4.6, "lifetime_ps": 9.7, "percent_of_heat": 2.0}, {"branch": 3, "at": "q = (0, 1/3, 1/9)", "equivalent_wavevectors": 4, "frequency_cm-1": 37, "speed_km_per_s": 4.1, "lifetime_ps": 19, "percent_of_heat": 1.9}, {"branch": 2, "at": "q = (1/15, 1/3, 1/9)", "equivalent_wavevectors": 8, "frequency_cm-1": 27, "speed_km_per_s": 2.6, "lifetime_ps": 27, "percent_of_heat": 1.8}, {"branch": 1, "at": "q = (1/15, 0, 1/9)", "equivalent_wavevectors": 4, "frequency_cm-1": 18, "speed_km_per_s": 2.2, "lifetime_ps": 72, "percent_of_heat": 1.7}, {"branch": 1, "at": "q = (1/15, 0, 0)", "equivalent_wavevectors": 2, "frequency_cm-1": 15, "speed_km_per_s": 2.9, "lifetime_ps": 72, "percent_of_heat": 1.6}], "heat_capacity_weighted_anharmonic_linewidth_percent_of_frequency": 1.6, "cubic_forces_at_classical_thermal_displacements_percent_of_harmonic": 18, "four_phonon_percent_of_heat_carrying_phonons_scattering": 7, "tunnelling_percent_of_conductivity": 6}, "ground_state": {"method": "r²SCAN+rVV10", "program": "dft", "energy_above_hull_meV_per_atom": 0, "magnetic_order": "none"}, "notes_on_the_results": {"notes": ["The conductivity would be 9% higher without four-phonon scattering, and 1% lower in the relaxation-time approximation.", "Our own correction for the longest sound waves, which phono3py's mesh samples poorly, gives 11% of the conductivity.", "The grains' walls are taken to scatter every phonon. The conductivity in grains includes 0.17 W/(m K) of tunnelling, which was calculated again with the walls' scattering added to the modes' widths. The values by axis within one grain include tunnelling.", "Tunnelling isn't calculated again for the mean values without four-phonon scattering and with one isotope of each element, but is held at 0.17 W/(m K).", "By the fitted force constants, the lowest optical mode at Γ is 79 cm⁻¹, moving the atoms mostly along c, with 67% of its kinetic energy on Sr, 17% on Zn and 13% on As; and the lowest mode of the waves that double the cell, at the zone-boundary point q = (1, 0, 0) ≡ (0, 1, 0), is 39 cm⁻¹, moving the atoms mostly along c, with 49% of its kinetic energy on As (30% on As2 and 19% on As1), 31% on Zn and 15% on Ca. Under 40 cm⁻¹ the fit can be off by tens of cm⁻¹, and can hide a weak instability. A mode can be low because its atoms are heavy, so these shares needn't show which atom is held most loosely.", "A separate calculation of its harmonic spectrum, by frozen waves, found no imaginary mode at its own wavevectors.", "The remaining notes are on the crystal's structure and ground state.", "At its size, the gap in r²SCAN+rVV10 is typically 20 to 40% too narrow, by our tests, and can be under half the real one."]}, "run_times": {"this_property": ["Drawing of randomly displaced supercells: 2 s on 4 vCPUs (AMD EPYC).", "r²SCAN+rVV10 single point, 116 runs: from 8 s (40 atoms, 6 k-points) to 39 s (50 atoms, 24 k-points) on 16 vCPUs, summing to 26 min.", "r²SCAN+rVV10 single point, 30 runs (30 atoms): from 15 s to 31 s (both of those: 2×2×2 k-mesh) on 4 vCPUs (AMD EPYC), summing to 12 min.", "r²SCAN DFPT permittivity and Born charges with their ground state (10 atoms, 135 k-points, 288-point k-mesh for the density and further k-points of its own for the field's response): 99 s on 16 vCPUs (AMD EPYC).", "phono3py and FourPhonon, phonon Boltzmann transport with three-phonon scattering and randomly sampled four-phonon processes, after a fit of force constants to given forces (10 atoms, 810 three-phonon q-points): 4.8 min on 16 vCPUs (AMD EPYC).", "Together these used 9.5 vCPU-hours."]}}